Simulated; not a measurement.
{"series": "Paramagnetic pairs with Ti on a site of Hf in hafnon, HfSiO₄, at the charge -1", "what_changes": "its partner (a small v is a vacancy)", "about": "These values are gathered from the members' own records, and the series may have further members that aren't given here. A pair of members is compared in the methods that have both. The methods disagree on it if two put it in opposite orders, each by more than any stated margin, and it's otherwise too close to tell if one is within that margin. Signs are counted likewise. A percentage is null where the mean size is within the margin. Agreement between methods doesn't show that they're right.", "quantities": [{"quantity": "the principal hyperfine coupling of ¹⁷⁷Hf, for the shell and along the axis where it's largest in HSE06, in MHz", "methods_and_checks": ["These are calculated by DFT in VASP, in HSE06, a dielectric-dependent PBE0, r²SCAN and PBEsol, all at HSE06's static structure, with no spin–orbit coupling. Even in the hybrids, a small isotropic part can be off by tens of per cent or more for that reason, as each record's tests on radicals show. Each cell has one k-point. For the same spin density a coupling goes as 1/S. Against measured couplings, HSE06's median error in size was 7% for nuclei other than transition-metal guests' own, which passed our check, and 39% for those, which missed it: d³ and d⁵ ions were too small, and the d⁷ and d⁸ ions of Co, Ni and Cu too large."], "members": [{"member": "F_O, S = 1", "note": "the PAW file's error in its metal's a is large", "HSE06": 6.56, "DD-PBE0": 6.45, "r²SCAN": 6.88, "PBEsol": 9.44}, {"member": "P_Si, S = 1", "note": "the PAW file's error in its metal's a is large", "HSE06": 2.39, "DD-PBE0": 2.43, "r²SCAN": 1.71, "PBEsol": 2.21}, {"member": "Si_Hf, S = 1/2", "note": "the PAW file's error in its metal's a is large", "HSE06": 12.9, "DD-PBE0": 12.7, "r²SCAN": 13.8, "PBEsol": 17.5}, {"member": "v_Hf, S = 1/2", "note": "never the lowest charge", "HSE06": -13.5, "DD-PBE0": -13.5, "r²SCAN": -13.7, "PBEsol": -12.2}, {"member": "v_O, S = 1/2", "note": "the PAW file's error in its metal's a is large", "HSE06": -1.82, "DD-PBE0": -1.74, "r²SCAN": -2.38, "PBEsol": -2.86}, {"member": "v_Si, S = 1/2", "HSE06": -9.83, "DD-PBE0": -9.95, "r²SCAN": -10.4, "PBEsol": -9.8}], "agreement": {"margin": 1.0, "all methods": {"on_each_member's_sign": {"agree": 6, "disagree": 0}, "on_each_pair's_order": {"agree": 15, "disagree": 0}}, "DD-PBE0 against HSE06": {"on_each_member's_sign": {"agree": 6, "disagree": 0}, "on_each_pair's_order": {"agree": 15, "disagree": 0}, "mean_difference": -0.0517, "mean_absolute_difference_as_percent_of_the_mean_size": 1.2, "mean_absolute_difference_in_changes_between_members_as_percent_of_their_mean_size": 1.1}, "r²SCAN against HSE06": {"on_each_member's_sign": {"agree": 6, "disagree": 0}, "on_each_pair's_order": {"agree": 15, "disagree": 0}, "mean_difference": -0.132, "mean_absolute_difference_as_percent_of_the_mean_size": 6.9, "mean_absolute_difference_in_changes_between_members_as_percent_of_their_mean_size": 5.9}, "PBEsol against HSE06": {"on_each_member's_sign": {"agree": 6, "disagree": 0}, "on_each_pair's_order": {"agree": 15, "disagree": 0}, "mean_difference": 1.26, "mean_absolute_difference_as_percent_of_the_mean_size": 21.3, "mean_absolute_difference_in_changes_between_members_as_percent_of_their_mean_size": 20.8}}}, {"quantity": "the principal hyperfine coupling of ¹⁷O, for the shell and along the axis where it's largest in HSE06, in MHz", "methods_and_checks": ["These are calculated by DFT in VASP, in HSE06, a dielectric-dependent PBE0, r²SCAN and PBEsol, all at HSE06's static structure, with no spin–orbit coupling. Even in the hybrids, a small isotropic part can be off by tens of per cent or more for that reason, as each record's tests on radicals show. Each cell has one k-point. For the same spin density a coupling goes as 1/S. Against measured couplings, HSE06's median error in size was 7% for nuclei other than transition-metal guests' own, which passed our check, and 39% for those, which missed it: d³ and d⁵ ions were too small, and the d⁷ and d⁸ ions of Co, Ni and Cu too large."], "members": [{"member": "F_O, S = 1", "note": "the PAW file's error in its metal's a is large", "HSE06": 5.58, "DD-PBE0": 5.43, "r²SCAN": 2.78, "PBEsol": 6.83}, {"member": "P_Si, S = 1", "note": "the PAW file's error in its metal's a is large", "HSE06": -16.2, "DD-PBE0": -16.1, "r²SCAN": -18.4, "PBEsol": -18.3}, {"member": "Si_Hf, S = 1/2", "note": "the PAW file's error in its metal's a is large", "HSE06": -14.4, "DD-PBE0": -14.3, "r²SCAN": -18.2, "PBEsol": -18.9}, {"member": "v_Hf, S = 1/2", "note": "never the lowest charge", "HSE06": -302.0, "DD-PBE0": -306.0, "r²SCAN": -325.0, "PBEsol": -201.0}, {"member": "v_O, S = 1/2", "note": "the PAW file's error in its metal's a is large", "HSE06": 7.43, "DD-PBE0": 7.27, "r²SCAN": 4.56, "PBEsol": 9.29}, {"member": "v_Si, S = 1/2", "HSE06": -217.0, "DD-PBE0": -219.0, "r²SCAN": -237.0, "PBEsol": -180.0}], "agreement": {"margin": 1.0, "all methods": {"on_each_member's_sign": {"agree": 6, "disagree": 0}, "on_each_pair's_order": {"agree": 14, "disagree": 0, "too_close_to_tell": 1}}, "DD-PBE0 against HSE06": {"on_each_member's_sign": {"agree": 6, "disagree": 0}, "on_each_pair's_order": {"agree": 15, "disagree": 0}, "mean_difference": -1.02, "mean_absolute_difference_as_percent_of_the_mean_size": 1.2, "mean_absolute_difference_in_changes_between_members_as_percent_of_their_mean_size": 1.2}, "r²SCAN against HSE06": {"on_each_member's_sign": {"agree": 6, "disagree": 0}, "on_each_pair's_order": {"agree": 14, "disagree": 0, "too_close_to_tell": 1}, "mean_difference": -9.11, "mean_absolute_difference_as_percent_of_the_mean_size": 9.7, "mean_absolute_difference_in_changes_between_members_as_percent_of_their_mean_size": 7.1}, "PBEsol against HSE06": {"on_each_member's_sign": {"agree": 6, "disagree": 0}, "on_each_pair's_order": {"agree": 14, "disagree": 0, "too_close_to_tell": 1}, "mean_difference": 22.4, "mean_absolute_difference_as_percent_of_the_mean_size": 26.3, "mean_absolute_difference_in_changes_between_members_as_percent_of_their_mean_size": 29.1}}}, {"quantity": "the principal hyperfine coupling of ²⁹Si, for the shell and along the axis where it's largest in HSE06, in MHz", "methods_and_checks": ["These are calculated by DFT in VASP, in HSE06, a dielectric-dependent PBE0, r²SCAN and PBEsol, all at HSE06's static structure, with no spin–orbit coupling. Even in the hybrids, a small isotropic part can be off by tens of per cent or more for that reason, as each record's tests on radicals show. Each cell has one k-point. For the same spin density a coupling goes as 1/S. Against measured couplings, HSE06's median error in size was 7% for nuclei other than transition-metal guests' own, which passed our check, and 39% for those, which missed it: d³ and d⁵ ions were too small, and the d⁷ and d⁸ ions of Co, Ni and Cu too large."], "members": [{"member": "F_O, S = 1", "note": "the PAW file's error in its metal's a is large", "HSE06": -4.1, "DD-PBE0": -4.04, "r²SCAN": -4.62, "PBEsol": -4.76}, {"member": "P_Si, S = 1", "note": "the PAW file's error in its metal's a is large", "HSE06": -5.17, "DD-PBE0": -5.06, "r²SCAN": -6.0, "PBEsol": -6.56}, {"member": "Si_Hf, S = 1/2", "note": "the PAW file's error in its metal's a is large", "HSE06": -7.62, "DD-PBE0": -7.46, "r²SCAN": -9.38, "PBEsol": -11.4}, {"member": "v_Hf, S = 1/2", "note": "never the lowest charge", "HSE06": 34.3, "DD-PBE0": 34.4, "r²SCAN": 34.6, "PBEsol": 28.2}, {"member": "v_O, S = 1/2", "note": "the PAW file's error in its metal's a is large", "HSE06": 39.3, "DD-PBE0": 38.8, "r²SCAN": 47.2, "PBEsol": 48.3}, {"member": "v_Si, S = 1/2", "HSE06": 0.78, "DD-PBE0": 0.78, "r²SCAN": 0.95, "PBEsol": 0.89}], "agreement": {"margin": 1.0, "all methods": {"on_each_member's_sign": {"agree": 5, "disagree": 0, "too_close_to_tell": 1}, "on_each_pair's_order": {"agree": 15, "disagree": 0}}, "DD-PBE0 against HSE06": {"on_each_member's_sign": {"agree": 5, "disagree": 0, "too_close_to_tell": 1}, "on_each_pair's_order": {"agree": 15, "disagree": 0}, "mean_difference": -0.0117, "mean_absolute_difference_as_percent_of_the_mean_size": 1.0, "mean_absolute_difference_in_changes_between_members_as_percent_of_their_mean_size": 1.0}, "r²SCAN against HSE06": {"on_each_member's_sign": {"agree": 5, "disagree": 0, "too_close_to_tell": 1}, "on_each_pair's_order": {"agree": 15, "disagree": 0}, "mean_difference": 0.877, "mean_absolute_difference_as_percent_of_the_mean_size": 12.6, "mean_absolute_difference_in_changes_between_members_as_percent_of_their_mean_size": 14.6}, "PBEsol against HSE06": {"on_each_member's_sign": {"agree": 5, "disagree": 0, "too_close_to_tell": 1}, "on_each_pair's_order": {"agree": 15, "disagree": 0}, "mean_difference": -0.47, "mean_absolute_difference_as_percent_of_the_mean_size": 23.1, "mean_absolute_difference_in_changes_between_members_as_percent_of_their_mean_size": 24.6}}}]}